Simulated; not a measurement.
{"formula": "In4S3", "space_group": "Pnnm", "property": "Seebeck coefficient against doping and temperature", "of": {"carriers": "holes"}, "method": {"name": "Boltzmann equation at a constant relaxation time, on r²SCAN's bands with spin–orbit coupling and without rVV10", "program": "The DFT code and BoltzTraP2 26.3.1", "known_error": "In our tests on 18 doped crystals with gaps under 1 eV in r²SCAN, it missed 76 measured coefficients by 24 μV/K in the median, and nine in ten by under 100. Our checks add no k-points between the lines that a note describes, so a value can occasionally be off by several times what they show, above all where many bands cross near an edge, as in a supercell."}, "notes": ["Each mass is that of one parabolic band with as many holes and the same conductivity or Seebeck coefficient. Those are of the holes alone, and count the undoped crystal's own among them.", "The values without an axis are for grains of all orientations side by side.", "While one sign of carrier conducts, the coefficient depends on how the relaxation time changes with energy, and not on its length. The second set of values has scattering in proportion to the density of states, which in doped crystals missed measurements by more, nearly always falling short, and sometimes had the wrong sign.", "Doping only moves the Fermi level in the static crystal's bands, which is crude at 10²¹ per cm³. Phonon drag and polarons are left out, and whether the crystal can be so doped or so heated isn't calculated."], "caution": "Some of these results are doubtful; see the notes after them.", "values": {"net_doping_per_cm3": [1e+18, 1e+19, 1e+20, 1e+21], "seebeck_coefficient_microvolt_per_K": {"300 K": [403, 211, 79, 27], "600 K": [512, 318, 155, 51], "900 K": [373, 394, 215, 76]}, "seebeck_coefficient_with_scattering_by_density_of_states_microvolt_per_K": {"300 K": [360, 167, 9, -45], "600 K": [437, 241, 61, -44], "900 K": [79, 297, 117, -26]}, "seebeck_coefficient_by_axis_microvolt_per_K": {"a": {"300 K": [404, 212, 83, 33], "600 K": [519, 325, 164, 62], "900 K": [339, 405, 228, 90]}, "b": {"300 K": [400, 208, 73, 20], "600 K": [503, 308, 143, 40], "900 K": [444, 381, 201, 61]}, "c": {"300 K": [432, 239, 109, 33], "600 K": [557, 364, 194, 65], "900 K": [169, 431, 252, 97]}}, "conductivity_over_relaxation_time_1e18_per_ohm_m_s": {"300 K": [0.079, 0.78, 6.2, 27], "600 K": [0.062, 0.61, 5.0, 23], "900 K": [0.055, 0.42, 3.6, 19]}, "conductivity_over_relaxation_time_by_axis_1e18_per_ohm_m_s": {"a": {"300 K": [0.062, 0.61, 4.9, 26], "600 K": [0.05, 0.49, 4.2, 21], "900 K": [0.048, 0.35, 3.1, 18]}, "b": {"300 K": [0.16, 1.5, 12, 41], "600 K": [0.12, 1.2, 9.2, 35], "900 K": [0.092, 0.75, 6.4, 29]}, "c": {"300 K": [0.017, 0.17, 1.9, 14], "600 K": [0.018, 0.18, 1.8, 11], "900 K": [0.024, 0.15, 1.4, 9.3]}}, "undoped_seebeck_coefficient_microvolt_per_K": {"600 K": -201, "900 K": -233}, "undoped_seebeck_coefficient_with_scattering_by_density_of_states_microvolt_per_K": {"600 K": -496, "900 K": -386}, "undoped_seebeck_coefficient_by_axis_microvolt_per_K": {"a": {"600 K": -306, "900 K": -284}, "b": {"600 K": null, "900 K": -74}, "c": {"600 K": -561, "900 K": -426}}, "undoped_conductivity_over_relaxation_time_1e18_per_ohm_m_s": {"600 K": 0.0019, "900 K": 0.045}, "undoped_conductivity_over_relaxation_time_by_axis_1e18_per_ohm_m_s": {"a": {"600 K": 0.0019, "900 K": 0.045}, "b": {"600 K": 0.0025, "900 K": 0.056}, "c": {"600 K": 0.0014, "900 K": 0.034}}, "undoped_carriers_of_each_sign_per_cm3": {"600 K": 1.1e+16, "900 K": 3e+17}, "fermi_level_below_the_valence_band_top_eV": {"300 K": [-0.06, 0.01, 0.13, 0.33], "600 K": [-0.18, -0.06, 0.09, 0.3], "900 K": [-0.34, -0.17, 0.03, 0.27]}, "conductivity_mass_in_electron_masses": {"300 K": [0.36, 0.36, 0.46, 1.1], "600 K": [0.45, 0.46, 0.56, 1.2], "900 K": [0.67, 0.68, 0.77, 1.5]}, "seebeck_mass_in_electron_masses": {"300 K": [0.5, 0.49, 0.59, 0.89], "600 K": [0.58, 0.59, 0.69, 0.86], "900 K": [0.72, 0.73, 0.79, 0.88]}, "highest_power_factor_over_relaxation_time_1e10_W_per_m_K2_s": {"300 K": 4.5, "600 K": 13, "900 K": 19}, "doping_at_that_power_factor_per_cm3": {"300 K": 2e+20, "600 K": 2e+20, "900 K": 2e+20}, "seebeck_coefficient_at_that_power_factor_microvolt_per_K": {"300 K": 62, "600 K": 123, "900 K": 160}, "with_a_coefficient_of_at_least_100_microvolt_per_K": {"highest_power_factor_over_relaxation_time_1e10_W_per_m_K2_s": {"300 K": 3.9}, "doping_at_that_power_factor_per_cm3": {"300 K": 3e+19}, "seebeck_coefficient_at_that_power_factor_microvolt_per_K": {"300 K": 143}}, "gap_of_these_bands_eV": 0.78}, "structure": {"cell": {"a": 12.132, "b": 14.986, "c": 3.9}, "sites": [["In", "4g", 0.0274, 0.1889, 0], ["In", "4g", 0.106, 0.4242, 0], ["In", "4g", 0.1412, 0.0288, 0], ["In", "4g", 0.1618, 0.7062, 0], ["S", "4g", 0.3394, 0.095, 0], ["S", "4g", 0.3368, 0.4242, 0], ["S", "4g", 0.3573, 0.766, 0]], "relaxed_in": "r²SCAN+rVV10", "starting_structure": "a guess, made by putting other elements into another crystal's structure, and relaxing or resizing it with learned potentials"}, "ground_state": {"method": "r²SCAN+rVV10", "program": "dft", "energy_above_hull_meV_per_atom": 21, "magnetic_order": "none"}, "notes_on_the_results": {"notes": ["The undoped crystal's own electrons and holes change the coefficient by 10 μV/K or more up to 10¹⁸ per cm³ at 900 K, and the second set's often at heavier doping and lower temperature too. Those values hang on the gap, and on giving electrons and holes the same relaxation time. r²SCAN usually makes a gap too narrow. HSE06 gives these bands a gap of 1.03 eV.", "The bands have a gap of 0.78 eV, against a gap of 0.78 eV without spin–orbit coupling.", "The sums count the calculated bands' states within 1.2 eV of the band edges, with BoltzTraP2's limit on the Fermi function's argument (fd._FD_XMAX) set to 60. For the second set, our script finds the mean squared velocity at each energy in bins of 0.005 meV, on up to eight randomly shifted k-meshes.", "BoltzTraP2 interpolated the bands from 672 k-points that symmetry leaves distinct, and misses further points near the edges by about 2 meV. The crystal's lattice planes lie up to 15.0 Å apart, so each k-point near a band edge was put on a line of 16 across the zone, at right angles to those planes. As a check, the sums were repeated with lines of half as many, and with a Fourier series that is smoother from one line to the next, each time with other random shifts. That changes the given tables of Seebeck coefficients and conductivities by 5% or less, with a coefficient's size taken as at least 86 μV/K and at most 500. Any that it changes by over 5%, or doesn't give, is null, as is an axis's coefficient wherever its conductivity is. So is any mass or power factor that rests on one, or itself changes by over 10%, or whose best doping isn't settled.", "The undoped values hang on the gap, and the coefficient above all on the assumption that electrons and holes have the same relaxation time. At 600 K they hold only for a perfect crystal, since a real one's defects can outnumber so few carriers. At 300 K so few carriers cross the gap that they aren't given.", "The highest power factor is sought among the dopings of 10¹⁷ to 10²¹ per cm³ that give the coefficient the carriers' own sign, and leave the Fermi level within 0.5 eV of the gap. At 300 K its coefficient is under 100 μV/K in size, so the carriers' own conduction of heat would leave a poor thermoelectric.", "The remaining notes are on the crystal's structure and ground state.", "At its size, the gap in r²SCAN+rVV10 is typically 20 to 40% too narrow, by our tests, and can be under half the real one."]}, "run_times": {"this_property": ["r²SCAN single point (28 atoms, 12 k-points): 21 s on 4 vCPUs (AMD EPYC).", "r²SCAN single point (28 atoms, 56 k-points): 14 s on 16 vCPUs (AMD EPYC).", "r²SCAN single point with band energies, 3 runs (28 atoms, 40 k-points): from 14 s (bands at 4 k-points) to 29 s (bands at 64 k-points) on 16 vCPUs (AMD EPYC), summing to 58 s.", "r²SCAN+SOC single point with band energies, 4 runs (28 atoms, 28 k-points): from 79 s (bands at 20 k-points) to 3.2 min (bands at 63 k-points) on 16 vCPUs (Intel Xeon), summing to 9.8 min.", "r²SCAN+SOC single point with band energies, 4 runs (28 atoms, 28 k-points): from 4.7 min (bands at 127 k-points) to 6.5 min (bands at 126 k-points) on 16 vCPUs (Intel Xeon), summing to 24 min.", "BoltzTraP2, band interpolation and Boltzmann transport, 3 runs (28 atoms, 16 bands): from 14 s (460 irreducible k-points) to 19 s (672 irreducible k-points) on 4 vCPUs (Intel Xeon), summing to 49 s.", "Together these used 9.3 vCPU-hours."]}}